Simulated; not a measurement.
{"material": "R-3m KErS₂(10-11) on F-43m ScAuSn(110)", "family": "junctions of semiconductors and insulators", "design": {"substrate": "ScAuSn", "film": "KErS2", "fit": 1}, "method": "One abrupt interface between two stoichiometric slabs in vacuum, at 0 K, with the film strained to the substrate. Indices are on the axes of each space group's standard setting. Each crystal was relaxed beforehand in r²SCAN+rVV10 in VASP. The learned potential PET-MAD ranked its faces and endings, and with D3 chose the arrangement, and but for magnetic metals and some other magnets set the film's thinning and inner displacements and each slab's far face, which DFT holds as they are. r²SCAN+rVV10 in our DFT code (PAW, 480 eV, dipole correction) relaxed up to 6 Å on each side of the interface, and the same atoms of each slab alone, for up to three pairs of endings. The values are those of the pair with the highest work of separation less the cost of its two cuts, which is the potential's less what the bare slabs gain in DFT. Band edges are those of the unstrained bulk crystals in HSE06, plus any spin–orbit shift from r²SCAN in VASP, lined up by the atoms' potentials in each slab's middle, and followed to the interface along any field there.", "check_against_measurements": {"summary": "The valence offsets were compared with published measurements on 103 pairs, whatever face was measured, and the conduction offsets on 40, many of them derived from measured gaps. They were 0.91 and 0.93 eV off (root mean square). Half of the valence offsets were within 0.38 eV, but 19 missed by over 1 eV, and the worst by 3.9 eV. Sorted afterwards, those with a face that is said to be made neutral by a partly filled plane, or with a warning of a field, did no better than predicting no change, and those with a gap of over 6 eV were about 1.2 eV off. The work and the dipole are unchecked. About a fifth of the library was added after this comparison: most of its magnets, ordered alloys and semimetals, every crystal of over 24 atoms, and those with Pr, Nd or a noble gas.", "properties": {"valence offset": {"bar": "missed, with a mean error in a change of 0.92 eV, against a bar of 0.35 and 1.76 for predicting no change", "least_change_taken_as_resolved": "0.95 eV"}, "conduction offset": {"bar": "missed, with a mean error in a change of 0.70 eV, against a bar of 0.35 and 1.42 for predicting no change", "least_change_taken_as_resolved": "0.95 eV"}}}, "known_limit": "Where our DFT code holds a lanthanide's 4f shell in the core, it uses pslibrary's PAW files with an added f projector. That projector was set by agreement with VASP, so a repeat in VASP isn't wholly independent. Our DFT code often warns that a k-mesh, which is shifted off Γ, lacks the crystal's symmetry. For 107 bulk crystals with that warning, the HSE06 gaps were within 0.1 eV of VASP's. Its effect on the slabs is untested.", "warnings": ["The 4f electrons of Er are held in the core, as for a trivalent atom, by pslibrary's PAW files with an added f projector that was set by agreement with VASP.", "Nothing tests how far the two crystals would react in time, or whether this interface could be grown. Other faces, endings or oxygen contents can give very different values."], "caution": "Some of these results are doubtful; see the notes after them.", "substrate": {"formula": "ScAuSn", "space_group": "F-43m", "lattice_lengths_A": [6.45, 6.45, 6.45], "face": "(110)", "cells_in_the_ending": 1, "outer_planes_before_relaxing": "ScAuSn, ScAuSn at 2.3 Å", "on_the_relaxed_bare_face": "each element's outermost atom lies at a depth of 0.0 Å for Sn, 0.3 Å for Sc and 0.3 Å for Au", "hse06_gap_eV": 0.16, "r2scan_rvv10_gap_without_spin_orbit_coupling_eV": 0.22, "spin_orbit_coupling_included": true, "bare_ionisation_energy_eV": 4.16, "bare_electron_affinity_eV": 4.01}, "film": {"formula": "KErS2", "space_group": "R-3m", "lattice_lengths_A": [3.98, 3.98, 21.797], "face": "(10-11)", "cells_in_the_ending": 2, "outer_planes_before_relaxing": "K, S₂ at 0.8 Å, Er₂ at 1.7 Å, S₂ at 2.6 Å", "on_the_relaxed_bare_face": "each element's outermost atom lies at a depth of 0.0 Å for K, 0.9 Å for S and 2.0 Å for Er", "note": "The lattice lengths are the unstrained crystal's, and the bare levels the strained film's.", "hse06_gap_eV": 3.2, "r2scan_rvv10_gap_without_spin_orbit_coupling_eV": 2.67, "spin_orbit_coupling_included": true, "bare_ionisation_energy_eV": 4.97, "bare_electron_affinity_eV": 1.77}, "fit": "2 cells of KErS₂(10-11) on 2 of ScAuSn(110), with [1-210] along [1-1-2], in 58.8 Å² and 108 atoms; the film is strained by +4.9% and −4.2% in the plane and −0.1% along its normal", "values": {"valence_offset_eV": -2.76, "conduction_offset_eV": 0.28, "work_of_separation_J_per_m2": 1.08, "shortest_distance_across_A": 2.64, "interface_dipole_eV": -1.95, "alignment": "straddling (type I), with the lower conduction edge in ScAuSn and the higher valence edge in ScAuSn"}, "standard_errors": {}, "definitions": {"valence_offset_eV": "The film's valence edge less the substrate's.", "conduction_offset_eV": "The film's conduction edge less the substrate's.", "work_of_separation_J_per_m2": "The energy to part the interface into two relaxed slabs, with the film still strained.", "shortest_distance_across_A": "The shortest distance between an atom of the substrate and one of the film.", "interface_dipole_eV": "How far joining raises the film's levels against the substrate's, from where a common vacuum level puts them."}, "search": ["the learned potential PET-MAD, with D3's dispersion, relaxed 32 placings, and has a work of separation of 1.07 J/m² for this one", "ScAuSn ends, before relaxing and in one cell of its face, in ScAuSn, ScAuSn at 2.3 Å", "KErS₂(10-11) is made neutral by a partly filled outer plane, and ends, before relaxing and in 2 cells of its face, in K, S₂ at 0.8 Å, Er₂ at 1.7 Å, S₂ at 2.6 Å", "the potential has no spin, and was given Y in place of Er"], "other_endings": [], "bonding": "shortest distance across 2.64 Å (S–Sc, the film's atom first); contacts within 1.17 times their covalent radii and 0.7 Å of both atoms' shortest: S–Sc 3.4 per nm² at 2.64–2.73 Å, S–Au 1.7 per nm² at 2.64 Å, S–Sn 1.7 per nm² at 2.74 Å, Er–Au 1.7 per nm² at 3.02 Å, K–Au 1.7 per nm² at 3.19 Å, K–Sn 3.4 per nm² at 3.26–3.39 Å, Er–Sn 1.7 per nm² at 3.56 Å", "structure": {"cell_A": [[4.561, 6.45, 0.0], [-4.561, 6.45, 0.0], [0.0, 0.0, 56.0]], "symbols": "Sc Au Sn Sc Au Sn Sc Au Sn Sc Au Sn Sc Au Sn Sc Au Sn Sc Au Sn Sc Au Sn Sc Au Sn Sc Au Sn Sc Au Sn Sc Au Sn Sc Au Sn Sc Au Sn Sc Au Sn Sc Au Sn Sc Au Sn Sc Au Sn Sc Au Sn Sc Au Sn K S S Er Er S S K K S S Er Er S S K K S S Er Er S S K K S S Er Er S S K K S S Er Er S S K K S S Er Er S S K", "substrate_atoms": 60, "positions_from_the_learned_potential_A": [[2.28, 3.28, 6.94], [-0.0, 4.96, 6.89], [-2.29, 6.58, 6.61], [0.0, 0.0, 9.11], [-2.28, 8.03, 9.13], [-0.0, 3.2, 9.12], [2.28, 3.22, 11.41], [0.0, 4.84, 11.41], [-2.28, 6.45, 11.41], [-0.0, 6.45, 13.69], [-2.28, 8.06, 13.69], [0.0, 3.22, 13.69], [2.28, 3.22, 15.97], [-0.0, 11.29, 15.97], [-2.28, 6.45, 15.97], [0.0, 0.0, 18.25], [-2.28, 8.06, 18.25], [-0.0, 9.67, 18.25], [2.28, 3.22, 20.53], [0.0, 4.84, 20.53], [-2.28, 6.45, 20.53], [0.0, 0.0, 22.81], [-2.28, 8.06, 22.81], [0.0, 3.22, 22.81], [2.23, 3.3, 25.03], [-0.02, 4.83, 25.08], [-2.28, 6.45, 25.08], [-4.53, 6.44, 27.46], [-2.42, 8.23, 27.2], [-0.25, 3.29, 27.52], [-2.28, 3.28, 6.94], [-0.0, 11.41, 6.89], [2.28, 6.58, 6.61], [0.0, 6.45, 9.11], [2.28, 8.03, 9.13], [-0.0, 9.65, 9.12], [-2.28, 3.22, 11.41], [0.0, 11.29, 11.41], [2.28, 6.45, 11.41], [4.56, 6.45, 13.69], [2.28, 8.06, 13.69], [0.0, 9.67, 13.69], [-2.28, 3.22, 15.97], [-0.0, 4.84, 15.97], [2.28, 6.45, 15.97], [0.0, 6.45, 18.25], [2.28, 8.06, 18.25], [-0.0, 3.22, 18.25], [2.28, 9.67, 20.53], [0.0, 11.29, 20.53], [2.28, 6.45, 20.53], [0.0, 6.45, 22.81], [2.28, 8.06, 22.81], [0.0, 9.67, 22.81], [-2.22, 3.17, 25.1], [0.02, 11.33, 25.07], [2.27, 6.45, 25.1], [-0.14, 6.4, 27.35], [2.24, 7.8, 27.53], [0.11, 9.5, 27.09], [0.55, 9.15, 49.39], [-2.31, 8.81, 48.49], [-0.07, 11.99, 48.49], [-0.01, 1.51, 47.44], [2.19, 4.77, 47.42], [1.91, 7.49, 46.77], [-0.36, 4.18, 46.7], [-1.01, 7.3, 46.02], [1.28, 10.66, 45.93], [0.66, 0.95, 44.94], [2.93, 4.2, 44.94], [2.66, 6.83, 44.13], [0.4, 3.59, 44.12], [0.19, 6.17, 43.2], [2.47, 9.4, 43.2], [-2.69, 6.19, 42.4], [-0.41, 9.41, 42.4], [3.57, 6.21, 41.59], [1.29, 2.98, 41.59], [1.1, 5.56, 40.7], [-1.18, 2.33, 40.7], [-1.37, 4.91, 39.8], [0.91, 8.14, 39.8], [0.32, 11.38, 39.0], [-1.96, 8.15, 39.0], [2.01, 4.95, 38.19], [-0.27, 1.72, 38.19], [-0.46, 4.3, 37.29], [1.82, 7.52, 37.29], [1.63, 10.1, 36.4], [-0.65, 6.88, 36.4], [-1.24, 10.12, 35.59], [-3.52, 6.89, 35.59], [0.45, 3.69, 34.79], [2.73, 6.91, 34.79], [-2.04, 3.03, 33.88], [0.24, 6.29, 33.89], [0.07, 8.89, 32.82], [-2.23, 5.61, 32.93], [-2.84, 8.65, 32.21], [-0.55, 12.1, 32.12], [-1.13, 2.32, 31.38], [1.08, 5.59, 31.42], [1.08, 8.07, 30.33], [-1.33, 4.82, 30.45], [-1.4, 7.28, 29.48], [0.66, 11.04, 29.27], [2.36, 3.93, 29.47]], "relaxed_positions_A": [[2.28, 3.28, 6.94], [-0.0, 4.96, 6.89], [-2.29, 6.58, 6.61], [0.0, 0.0, 9.11], [-2.28, 8.03, 9.13], [-0.0, 3.2, 9.12], [2.28, 3.22, 11.41], [0.0, 4.84, 11.41], [-2.28, 6.45, 11.41], [0.0, 6.45, 13.69], [-2.28, 8.06, 13.69], [0.0, 3.22, 13.69], [2.28, 3.22, 15.97], [0.0, 11.29, 15.97], [-2.28, 6.45, 15.97], [0.0, 0.0, 18.25], [-2.28, 8.06, 18.25], [0.0, 9.67, 18.25], [2.28, 3.22, 20.53], [0.0, 4.84, 20.53], [-2.28, 6.45, 20.53], [0.0, 0.0, 22.81], [-2.28, 8.06, 22.81], [0.0, 3.22, 22.81], [2.22, 3.28, 25.06], [-0.02, 4.83, 25.09], [-2.29, 6.44, 25.07], [-4.52, 6.43, 27.45], [-2.4, 8.2, 27.21], [-0.26, 3.26, 27.51], [-2.28, 3.28, 6.94], [-0.0, 11.41, 6.89], [2.28, 6.58, 6.61], [0.0, 6.45, 9.11], [2.28, 8.03, 9.13], [-0.0, 9.65, 9.12], [-2.28, 3.22, 11.41], [0.0, 11.29, 11.41], [2.28, 6.45, 11.41], [4.56, 6.45, 13.69], [2.28, 8.06, 13.69], [0.0, 9.67, 13.69], [-2.28, 3.22, 15.97], [0.0, 4.84, 15.97], [2.28, 6.45, 15.97], [0.0, 6.45, 18.25], [2.28, 8.06, 18.25], [0.0, 3.22, 18.25], [2.28, 9.67, 20.53], [0.0, 11.29, 20.53], [2.28, 6.45, 20.53], [0.0, 6.45, 22.81], [2.28, 8.06, 22.81], [0.0, 9.67, 22.81], [-2.21, 3.16, 25.09], [0.02, 11.3, 25.09], [2.28, 6.44, 25.11], [-0.13, 6.39, 27.38], [2.24, 7.76, 27.55], [0.12, 9.47, 27.1], [0.53, 9.19, 49.32], [-2.33, 8.85, 48.42], [-0.09, 12.03, 48.41], [-0.03, 1.55, 47.36], [2.17, 4.81, 47.34], [1.89, 7.54, 46.69], [-0.38, 4.23, 46.62], [-1.03, 7.35, 45.95], [1.26, 10.7, 45.86], [0.64, 0.99, 44.86], [2.91, 4.25, 44.87], [2.64, 6.88, 44.06], [0.38, 3.63, 44.05], [0.16, 6.21, 43.13], [2.44, 9.44, 43.13], [-2.71, 6.23, 42.33], [-0.43, 9.45, 42.33], [3.55, 6.25, 41.52], [1.27, 3.02, 41.52], [1.08, 5.6, 40.62], [-1.2, 2.37, 40.62], [-1.39, 4.96, 39.73], [0.89, 8.18, 39.73], [0.3, 11.42, 38.92], [-1.98, 8.2, 38.92], [1.99, 4.99, 38.12], [-0.29, 1.76, 38.12], [-0.48, 4.34, 37.22], [1.8, 7.57, 37.22], [1.61, 10.15, 36.32], [-0.67, 6.92, 36.32], [-1.26, 10.16, 35.52], [-3.54, 6.94, 35.52], [0.43, 3.73, 34.71], [2.71, 6.96, 34.71], [-2.06, 3.06, 33.83], [0.23, 6.33, 33.84], [0.07, 8.89, 32.83], [-2.23, 5.64, 32.92], [-2.84, 8.72, 32.08], [-0.56, 12.16, 32.05], [-1.18, 2.38, 31.36], [1.05, 5.63, 31.4], [1.06, 8.12, 30.31], [-1.36, 4.87, 30.49], [-1.41, 7.31, 29.5], [0.7, 10.99, 29.3], [2.34, 4.21, 29.25]], "largest_force_eV_per_A": 0.076}, "notes_on_the_results": {"warnings": ["Alone, the slab of ScAuSn has states deep in its gap, as a face that isn't fully reconstructed does. Its bare levels, the dipole and the work may therefore be far from a real surface's, and so may the line-up where the crystals hardly bond.", "KErS₂'s bare levels, and so the dipole, are those of its partly filled plane, and may be far from a real surface's. So may the line-up, where the crystals hardly bond.", "The joined cell has next to no gap in r²SCAN, so the offsets depend on how the states there are filled."]}, "run_times": ["structure search with the learned potential PET-MAD and D3 (108 atoms): 161 s on 16 vCPUs (AMD EPYC).", "r²SCAN+rVV10 potentials and edges of a bulk crystal in our DFT code, 2 runs (3 to 4 atoms): 4 s each on 16 vCPUs (AMD EPYC).", "HSE06 band edges of a bulk crystal in our DFT code (3 atoms): 10 s on 16 vCPUs (AMD EPYC).", "HSE06 band edges of a bulk crystal in our DFT code (4 atoms): 20 s on 16 vCPUs (AMD EPYC).", "r²SCAN+rVV10 relaxation of a slab in our DFT code, 3 runs (48 to 108 atoms): 65 to 415 s each on 16 vCPUs (Intel Xeon).", "r²SCAN+rVV10 single point of a slab in our DFT code, 3 runs (48 to 108 atoms): 33 to 296 s each on 16 vCPUs (AMD EPYC, Intel Xeon)."]}